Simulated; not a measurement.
{"series": "Selective deposition: each precursor on a layer of OctSH [1-octanethiol] on bare Cu(111)", "what_changes": "the precursor", "about": "These values are gathered from the members' own records, and the series may have further members that aren't given here. A pair of members is compared in the methods that have both. The methods disagree on it if two put it in opposite orders, each by more than any stated margin, and it's otherwise too close to tell if one is within that margin. Signs are counted likewise. A percentage is null where the mean size is within the margin. Agreement between methods doesn't show that they're right.", "quantities": [{"quantity": "the whole precursor's adsorption energy on the full layer, in eV", "methods_and_checks": ["Plane-wave PAW DFT on slabs in the DFT code. Learned potentials proposed the structures, r²SCAN+rVV10 converged them, and any other method is a single point on those. Energies have no zero-point terms. Each member has the fastest of its searched reactions, by transition-state theory at 250 °C and 10 Pa, so the sort can change along the series. A product can fall back until its by-product leaves, or until a further step uses it up, which is assumed to take a second. An H atom that splits off an arriving molecule on a metal is assumed not to return. The layer is one packing in a small periodic cell, on an ideal slab, and a missing molecule repeats in every cell. A real layer has a range of gaps, and boundaries and dirt, and can spread aside to make room. A co-reactant can also change it, as by hydrolysing a silane's remaining ligands. So these numbers don't say whether a real film grows. No barrier in a layer has been checked against a measurement. Forty cases on layers were searched again, from another seed and with twice the effort. In r²SCAN+rVV10, 76 bound states moved by 0.06 eV on average (5% of the binding), and three were lower by 0.2 to 0.9 eV. 126 reactions' tops moved by 0.15 eV (13% of their mean distance from the gas's level): 12 were lower by 0.2 to 1.3 eV, and 14 higher by 0.2 to 1.0. So the fastest rate at 250 °C moved over a hundredfold on 17 of 75 faces. Both searches share their potentials and their rules for sites, and can miss the same path. These are calculated steps on ideal slabs, and no forecast of whether or where a film grows, even where the methods agree. A rule that we built on such steps called 22 of 50 published cases of selective deposition rightly (44%), where always saying “no selectivity” gets 25."], "members": [{"member": "HfCl₄ [hafnium tetrachloride]", "r²SCAN+rVV10": -0.29, "rev-vdW-DF2": -0.29, "optB88-vdW": -0.45}]}, {"quantity": "the energy of the fastest reaction's top on the full layer, from the reactants, in eV"}, {"quantity": "the whole precursor's adsorption energy on the layer with one molecule missing, in eV", "methods_and_checks": ["Plane-wave PAW DFT on slabs in the DFT code. Learned potentials proposed the structures, r²SCAN+rVV10 converged them, and any other method is a single point on those. Energies have no zero-point terms. Each member has the fastest of its searched reactions, by transition-state theory at 250 °C and 10 Pa, so the sort can change along the series. A product can fall back until its by-product leaves, or until a further step uses it up, which is assumed to take a second. An H atom that splits off an arriving molecule on a metal is assumed not to return. The layer is one packing in a small periodic cell, on an ideal slab, and a missing molecule repeats in every cell. A real layer has a range of gaps, and boundaries and dirt, and can spread aside to make room. A co-reactant can also change it, as by hydrolysing a silane's remaining ligands. So these numbers don't say whether a real film grows. No barrier in a layer has been checked against a measurement. Forty cases on layers were searched again, from another seed and with twice the effort. In r²SCAN+rVV10, 76 bound states moved by 0.06 eV on average (5% of the binding), and three were lower by 0.2 to 0.9 eV. 126 reactions' tops moved by 0.15 eV (13% of their mean distance from the gas's level): 12 were lower by 0.2 to 1.3 eV, and 14 higher by 0.2 to 1.0. So the fastest rate at 250 °C moved over a hundredfold on 17 of 75 faces. Both searches share their potentials and their rules for sites, and can miss the same path. These are calculated steps on ideal slabs, and no forecast of whether or where a film grows, even where the methods agree. A rule that we built on such steps called 22 of 50 published cases of selective deposition rightly (44%), where always saying “no selectivity” gets 25."], "members": [{"member": "HfCl₄ [hafnium tetrachloride]", "r²SCAN+rVV10": -0.47, "rev-vdW-DF2": -0.51, "optB88-vdW": -0.77}]}, {"quantity": "the energy of the fastest reaction's top on the layer with one molecule missing, from the reactants, in eV"}]}